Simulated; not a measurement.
{"series": "Defects on a site of As in zinc-blende AlAs, at the charge +1", "what_changes": "the guest", "about": "These values are gathered from the members' own records, and the series may have further members that aren't given here. A pair of members is compared in the methods that have both. The methods disagree on it if two put it in opposite orders, each by more than any stated margin, and it's otherwise too close to tell if one is within that margin. Signs are counted likewise. A percentage is null where the mean size is within the margin. Agreement between methods doesn't show that they're right.", "quantities": [{"quantity": "the relaxation volume with the Fermi level tied to the conduction band's edge, in Å³", "methods_and_checks": ["Plane-wave PAW DFT, from supercells' stresses, with each method on its own lattice. Against measurements, and as a share of their mean size, HSE06 missed the volumes of 12 dopants in Si, Ge, GaAs and diamond by 20% on average, the pressure shifts of 16 levels in Si, Ge, GaAs and InP by 19%, and the traceless dipoles of 6 defects in Si and diamond by 26%, with every clear sign right. Most of those levels' shifts are largely the band's own. No other host was checked, and so no oxide or nitride."], "members": [{"member": "Al on a site of As", "HSE06": 7.5, "DD-r²SCAN": 8.0, "r²SCAN": 7.6}, {"member": "O on a site of As", "HSE06": -23.2, "DD-r²SCAN": -22.6, "r²SCAN": -22.7}, {"member": "S on a site of As", "HSE06": -9.1, "DD-r²SCAN": -8.5, "r²SCAN": -8.7}, {"member": "Se on a site of As", "HSE06": -2.5, "DD-r²SCAN": -2.1, "r²SCAN": -2.1}, {"member": "Te on a site of As", "HSE06": 7.8, "DD-r²SCAN": 8.4, "r²SCAN": 8.5}, {"member": "a vacancy of As", "HSE06": -15.1, "DD-r²SCAN": -13.9, "r²SCAN": -14.1}], "agreement": {"margin": 0.7, "all methods": {"on_each_member's_sign": {"agree": 6, "disagree": 0}, "on_each_pair's_order": {"agree": 14, "disagree": 0, "too_close_to_tell": 1}}, "DD-r²SCAN against HSE06": {"on_each_member's_sign": {"agree": 6, "disagree": 0}, "on_each_pair's_order": {"agree": 14, "disagree": 0, "too_close_to_tell": 1}, "mean_difference": 0.65, "mean_absolute_difference_as_percent_of_the_mean_size": 6.0, "mean_absolute_difference_in_changes_between_members_as_percent_of_their_mean_size": 1.9}, "r²SCAN against HSE06": {"on_each_member's_sign": {"agree": 6, "disagree": 0}, "on_each_pair's_order": {"agree": 14, "disagree": 0, "too_close_to_tell": 1}, "mean_difference": 0.517, "mean_absolute_difference_as_percent_of_the_mean_size": 4.8, "mean_absolute_difference_in_changes_between_members_as_percent_of_their_mean_size": 2.4}}}]}